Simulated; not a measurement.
{"formula": "CdAtBr", "space_group": "P2_1/m", "property": "band gap", "method": {"name": "HSE06, without phonons or spin–orbit coupling, but for the values that name the coupling", "program": "dft", "known_error": "We have no test against measurement on compounds of Po or At, and in our tests on 56 of Tl, Pb or Bi, HSE06 without spin–orbit coupling missed the measured gap by 0.5 eV on average, and was usually too wide."}, "notes": ["The change that spin–orbit coupling makes to the gap is from HSE06 made self-consistent with it.", "In our tests on 16 gaps under 4 eV, HSE06 with the coupling was 0.2 eV narrower than measured on average, and it can be 1 eV narrower in an ionic crystal.", "Coordinates of k are in the reciprocal axes of the conventional cell.", "The remaining notes are on the crystal's structure and ground state.", "Nearly all the compounds of At from which the hull is built are copies of like elements' compounds, so a missing competing phase is likelier than usual.", "Spin–orbit coupling, left out unless a result names it, is strong in At. In our r²SCAN tests it raised four astatides' formation energies by 0.2 eV per At atom, lowered KAtF₄'s by as much, and narrowed the astatides' gaps by up to 0.9 eV."], "structure": {"cell": {"a": 7.157, "b": 4.195, "c": 6.904, "beta": 93.48}, "sites": [["Cd", "2e", 0.2465, 0.25, 0.0063], ["At", "2e", 0.6007, 0.25, 0.2663], ["Br", "2e", 0.908, 0.25, 0.7792]], "relaxed_in": "r²SCAN+rVV10", "starting_structure": "a guess, made by putting other elements into another crystal's structure, with its cell estimated from like compounds, by learned potentials and a fit to DFT's volumes"}, "values": {"band_gap_eV": 2.37, "gap_type": "indirect", "valence_top_at": "zone-boundary point k = (0.5, 0, 0)", "conduction_bottom_at": "Γ", "least_direct_gap_eV": 2.45, "least_direct_gap_at": "Γ", "band_gap_with_spin_orbit_eV": 1.65, "least_direct_gap_with_spin_orbit_eV": 1.8}, "ground_state": {"method": "r²SCAN+rVV10", "program": "dft", "energy_above_hull_meV_per_atom": 14, "band_gap_eV": 1.97, "band_gap_with_spin_orbit_eV": 1.35, "magnetic_order": "none"}, "run_times": {"this_property": ["HSE06 single point with band energies (6 atoms, 48 k-points, bands at 3 k-points): 19 s on 16 vCPUs (Intel Xeon).", "HSE06 single point (6 atoms, 16 k-points): 12 s on 16 vCPUs (Intel Xeon).", "HSE06+SOC single point (6 atoms, 16 k-points): 93 s on 16 vCPUs (Intel Xeon).", "Together these used 33 vCPU-minutes."]}}